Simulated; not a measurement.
{"material": "P2/c Lu₂WO₆(001) on P2₁/m ZrS₃(001)", "family": "junctions of semiconductors and insulators", "design": {"substrate": "ZrS3", "film": "Lu2WO6", "fit": 1}, "method": "One abrupt interface between two stoichiometric slabs in vacuum, at 0 K, with the film strained to the substrate. Indices are on the axes of each space group's standard setting. Each crystal was relaxed beforehand in r²SCAN+rVV10 in VASP. The learned potential PET-MAD ranked its faces and endings, and with D3 chose the arrangement, and but for magnetic metals and some other magnets set the film's thinning and inner displacements and each slab's far face, which DFT holds as they are. r²SCAN+rVV10 in our DFT code (PAW, 480 eV, dipole correction) relaxed up to 6 Å on each side of the interface, and the same atoms of each slab alone, for up to three pairs of endings. The values are those of the pair with the highest work of separation less the cost of its two cuts, which is the potential's less what the bare slabs gain in DFT. Band edges are those of the unstrained bulk crystals in HSE06, plus any spin–orbit shift from r²SCAN in VASP, lined up by the atoms' potentials in each slab's middle, and followed to the interface along any field there.", "check_against_measurements": {"summary": "The valence offsets were compared with published measurements on 103 pairs, whatever face was measured, and the conduction offsets on 40, many of them derived from measured gaps. They were 0.91 and 0.93 eV off (root mean square). Half of the valence offsets were within 0.38 eV, but 19 missed by over 1 eV, and the worst by 3.9 eV. Sorted afterwards, those with a face that is said to be made neutral by a partly filled plane, or with a warning of a field, did no better than predicting no change, and those with a gap of over 6 eV were about 1.2 eV off. The work and the dipole are unchecked. About a fifth of the library was added after this comparison: most of its magnets, ordered alloys and semimetals, every crystal of over 24 atoms, and those with Pr, Nd or a noble gas.", "properties": {"valence offset": {"bar": "missed, with a mean error in a change of 0.92 eV, against a bar of 0.35 and 1.76 for predicting no change", "least_change_taken_as_resolved": "0.95 eV"}, "conduction offset": {"bar": "missed, with a mean error in a change of 0.70 eV, against a bar of 0.35 and 1.42 for predicting no change", "least_change_taken_as_resolved": "0.95 eV"}}}, "known_limit": "Where our DFT code holds a lanthanide's 4f shell in the core, it uses pslibrary's PAW files with an added f projector. That projector was set by agreement with VASP, so a repeat in VASP isn't wholly independent.", "warnings": ["The 4f electrons of Lu are held in the core, as for a trivalent atom, by pslibrary's PAW files with an added f projector that was set by agreement with VASP.", "Only those faces of Lu₂WO₆ that have small cells were tried, so it may have one of lower energy.", "Nothing tests how far the two crystals would react in time, or whether this interface could be grown. Other faces, endings or oxygen contents can give very different values."], "caution": "Some of these results are doubtful; see the notes after them.", "substrate": {"formula": "ZrS3", "space_group": "P2_1/m", "lattice_lengths_A": [5.143, 3.637, 9.022], "face": "(001)", "cells_in_the_ending": 1, "outer_planes_before_relaxing": "S₂, Zr at 1.6 Å, S at 2.5 Å", "on_the_relaxed_bare_face": "each element's outermost atom lies at a depth of 0.0 Å for S and 1.6 Å for Zr", "hse06_gap_eV": 1.97, "r2scan_rvv10_gap_without_spin_orbit_coupling_eV": 1.43, "spin_orbit_coupling_included": true, "bare_ionisation_energy_eV": 6.61, "bare_electron_affinity_eV": 4.64}, "film": {"formula": "Lu2WO6", "space_group": "P2/c", "lattice_lengths_A": [7.454, 5.209, 11.105], "face": "(001)", "cells_in_the_ending": 1, "outer_planes_before_relaxing": "O, LuO at 1.3 Å, WO₂ at 1.7 Å, Lu₂O₂ at 3.1 Å (the cut goes through a plane of LuO₂, and leaves it partly filled, with O)", "on_the_relaxed_bare_face": "each element's outermost atom lies at a depth of 0.0 Å for O, 1.5 Å for Lu and 1.5 Å for W", "note": "The lattice lengths are the unstrained crystal's, and the bare levels the strained film's.", "hse06_gap_eV": 4.74, "r2scan_rvv10_gap_without_spin_orbit_coupling_eV": 3.73, "spin_orbit_coupling_included": true, "bare_ionisation_energy_eV": 8.17, "bare_electron_affinity_eV": 3.43}, "fit": "1 cell of Lu₂WO₆(001) on 2 of ZrS₃(001), with [010] along [100], in 37.4 Å² and 120 atoms; the film is strained by −1.3% and −2.4% in the plane and +1.7% along its normal", "values": {"valence_offset_eV": -1.15, "conduction_offset_eV": 1.62, "work_of_separation_J_per_m2": 0.38, "shortest_distance_across_A": 2.81, "interface_dipole_eV": 0.41, "alignment": "straddling (type I), with the lower conduction edge in ZrS₃ and the higher valence edge in ZrS₃"}, "standard_errors": {}, "definitions": {"valence_offset_eV": "The film's valence edge less the substrate's.", "conduction_offset_eV": "The film's conduction edge less the substrate's.", "work_of_separation_J_per_m2": "The energy to part the interface into two relaxed slabs, with the film still strained.", "shortest_distance_across_A": "The shortest distance between an atom of the substrate and one of the film.", "interface_dipole_eV": "How far joining raises the film's levels against the substrate's, from where a common vacuum level puts them."}, "search": ["the learned potential PET-MAD, with D3's dispersion, relaxed 32 placings of 2 pairs of endings, and has a work of separation of 0.47 J/m² for this one", "ZrS₃ ends, before relaxing and in one cell of its face, in S₂, Zr at 1.6 Å, S at 2.5 Å", "Lu₂WO₆ ends, before relaxing and in one cell of its face, in O, LuO at 1.3 Å, WO₂ at 1.7 Å, Lu₂O₂ at 3.1 Å (the cut goes through a plane of LuO₂, and leaves it partly filled, with O)"], "other_endings": ["in the same DFT with Lu₂WO₆ ending in LuO₂, WO₂ at 0.6 Å, Lu₂O₂ at 2.0 Å, O₂ at 2.4 Å, which ranks 0.05 J/m² behind: valence offset −0.72 eV, conduction offset +2.06 eV, dipole +0.57 eV and work of separation 0.47 J/m², with a bare ionisation energy of 7.90 eV for Lu₂WO₆ and Lu–S nearest across (its joined cell's furthest atom, of O, moved 0.51 Å)"], "bonding": "shortest distance across 2.81 Å (O–S, the film's atom first); contacts within 1.17 times their covalent radii and 0.7 Å of both atoms' shortest: Lu–S 2.7 per nm² at 3.14 Å", "structure": {"cell_A": [[0.0, 5.143, 0.0], [-7.273, 0.0, 0.0], [0.0, 0.0, 61.44]], "symbols": "S S Zr S S Zr S S S S Zr S S Zr S S S S Zr S S Zr S S S S Zr S S Zr S S S S Zr S S Zr S S S S Zr S S Zr S S O O Lu O W O O O Lu Lu O O W O O Lu O O O O Lu O W O O O Lu Lu O O W O O Lu O O O O Lu O W O O O Lu Lu O O W O O Lu O O O O Lu O W O O O Lu Lu O O O W O Lu O O", "substrate_atoms": 48, "positions_from_the_learned_potential_A": [[-2.73, 5.06, 6.57], [-2.73, 1.98, 6.58], [-0.91, 0.95, 8.15], [-0.91, 3.52, 9.06], [-2.73, 0.94, 10.01], [-2.73, 3.52, 10.92], [-0.91, 2.47, 12.48], [-0.91, 4.54, 12.5], [-2.73, 1.09, 15.52], [-2.73, 3.15, 15.54], [-0.91, 2.11, 17.1], [-0.91, 4.68, 18.0], [-2.73, 2.11, 18.97], [-2.73, 4.68, 19.87], [-0.91, 3.64, 21.43], [-0.91, 0.56, 21.45], [-2.73, 2.25, 24.47], [-2.73, 4.31, 24.49], [-0.91, 3.27, 26.05], [-0.92, 0.71, 26.95], [-2.73, 3.27, 27.93], [-2.71, 0.7, 28.84], [-0.88, 4.75, 30.24], [-0.89, 1.65, 30.4], [-6.36, 5.06, 6.57], [-6.37, 1.98, 6.58], [-4.55, 0.95, 8.15], [-4.55, 3.52, 9.06], [-6.37, 0.94, 10.01], [-6.36, 3.52, 10.92], [-4.55, 2.47, 12.48], [-4.55, 4.54, 12.5], [-6.36, 1.09, 15.52], [-6.36, 3.15, 15.54], [-4.55, 2.11, 17.1], [-4.55, 4.68, 18.0], [-6.36, 2.11, 18.97], [-6.36, 4.68, 19.87], [-4.55, 3.64, 21.43], [-4.55, 0.56, 21.45], [-6.36, 2.25, 24.47], [-6.36, 4.31, 24.49], [-4.55, 3.27, 26.05], [-4.52, 0.69, 26.97], [-6.36, 3.27, 27.91], [-6.37, 0.71, 28.79], [-4.6, 4.85, 30.53], [-4.55, 1.77, 30.39], [-1.73, 2.28, 54.87], [-3.57, 0.3, 53.75], [-5.59, 1.42, 53.39], [-3.92, 2.69, 53.36], [-2.22, 1.56, 53.4], [-0.45, 0.67, 53.32], [-5.54, 0.21, 51.76], [-1.78, 2.83, 51.98], [-0.33, 4.44, 51.55], [-3.79, 4.1, 51.81], [-6.01, 2.69, 51.61], [-2.25, 0.34, 51.43], [-5.56, 1.53, 50.1], [-0.01, 0.91, 50.06], [-3.99, 2.77, 50.08], [-2.05, 1.77, 49.84], [-4.35, 0.24, 49.62], [-0.66, 3.51, 49.46], [-5.78, 2.11, 48.36], [-1.96, 0.35, 48.17], [-4.44, 3.82, 48.06], [-2.49, 2.94, 47.81], [-0.84, 4.1, 47.71], [-6.41, 4.75, 47.71], [-4.12, 0.08, 46.42], [-0.48, 2.76, 46.38], [-6.16, 1.21, 46.18], [-2.52, 1.49, 46.19], [-4.56, 2.74, 45.99], [-0.91, 0.08, 45.95], [-4.15, 4.13, 44.68], [-5.88, 4.66, 44.69], [-2.55, 2.96, 44.58], [-0.58, 3.82, 44.32], [-3.01, 0.38, 44.22], [-6.55, 2.05, 44.02], [-4.36, 3.61, 42.9], [-0.63, 0.14, 42.71], [-3.05, 1.84, 42.61], [-1.08, 2.69, 42.35], [-6.76, 1.53, 42.24], [-5.03, 0.99, 42.24], [-2.73, 0.44, 40.97], [-6.35, 2.92, 40.94], [-4.75, 4.45, 40.75], [-1.12, 4.17, 40.73], [-3.15, 2.9, 40.54], [-6.79, 0.44, 40.5], [-2.79, 1.56, 39.21], [-4.5, 0.9, 39.21], [-1.15, 2.72, 39.11], [-6.48, 1.84, 38.87], [-1.68, 0.16, 38.75], [-5.14, 3.56, 38.57], [-3.0, 2.15, 37.48], [-6.54, 0.28, 37.28], [-1.59, 3.88, 37.11], [-6.92, 2.88, 36.85], [-5.35, 4.11, 36.8], [-3.64, 4.74, 36.86], [-1.38, 0.16, 35.5], [-4.9, 2.94, 35.3], [-3.34, 1.23, 35.39], [-7.09, 1.55, 35.11], [-1.84, 2.82, 35.06], [-5.39, 0.26, 35.12], [-3.17, 5.06, 33.66], [-1.47, 4.1, 33.65], [-7.02, 2.98, 33.58], [-5.33, 4.23, 33.42], [-0.14, 0.2, 33.19], [-2.14, 3.23, 32.32]], "relaxed_positions_A": [[-2.73, 5.06, 6.57], [-2.73, 1.98, 6.58], [-0.91, 0.95, 8.15], [-0.91, 3.52, 9.06], [-2.73, 0.94, 10.01], [-2.73, 3.52, 10.92], [-0.91, 2.47, 12.48], [-0.91, 4.54, 12.5], [-2.73, 1.09, 15.52], [-2.73, 3.15, 15.54], [-0.91, 2.11, 17.1], [-0.91, 4.68, 18.0], [-2.73, 2.11, 18.97], [-2.73, 4.68, 19.87], [-0.91, 3.64, 21.43], [-0.91, 0.56, 21.45], [-2.73, 2.25, 24.47], [-2.73, 4.31, 24.49], [-0.91, 3.27, 26.05], [-0.92, 0.71, 26.94], [-2.73, 3.27, 27.93], [-2.69, 0.69, 28.84], [-0.85, 4.73, 30.23], [-0.87, 1.64, 30.43], [-6.36, 5.06, 6.57], [-6.37, 1.98, 6.58], [-4.55, 0.95, 8.15], [-4.55, 3.52, 9.06], [-6.37, 0.94, 10.01], [-6.36, 3.52, 10.92], [-4.55, 2.47, 12.48], [-4.55, 4.54, 12.5], [-6.36, 1.09, 15.52], [-6.36, 3.15, 15.54], [-4.55, 2.11, 17.1], [-4.55, 4.68, 18.0], [-6.36, 2.11, 18.97], [-6.36, 4.68, 19.87], [-4.55, 3.64, 21.43], [-4.55, 0.56, 21.45], [-6.36, 2.25, 24.47], [-6.36, 4.31, 24.49], [-4.55, 3.27, 26.05], [-4.51, 0.69, 26.96], [-6.35, 3.27, 27.91], [-6.36, 0.71, 28.79], [-4.59, 4.84, 30.52], [-4.53, 1.77, 30.38], [-1.78, 2.29, 54.86], [-3.62, 0.31, 53.74], [-5.64, 1.43, 53.38], [-3.97, 2.7, 53.35], [-2.27, 1.56, 53.39], [-0.5, 0.68, 53.32], [-5.59, 0.21, 51.75], [-1.83, 2.84, 51.98], [-0.38, 4.44, 51.54], [-3.84, 4.1, 51.8], [-6.06, 2.7, 51.6], [-2.3, 0.35, 51.42], [-5.61, 1.54, 50.09], [-0.05, 0.92, 50.05], [-4.04, 2.78, 50.07], [-2.1, 1.78, 49.83], [-4.4, 0.25, 49.61], [-0.71, 3.52, 49.46], [-5.83, 2.12, 48.35], [-2.0, 0.36, 48.16], [-4.49, 3.83, 48.05], [-2.54, 2.95, 47.8], [-0.89, 4.11, 47.71], [-6.46, 4.76, 47.71], [-4.17, 0.08, 46.41], [-0.53, 2.77, 46.37], [-6.21, 1.22, 46.17], [-2.57, 1.5, 46.19], [-4.61, 2.75, 45.98], [-0.96, 0.09, 45.94], [-4.2, 4.13, 44.67], [-5.93, 4.67, 44.68], [-2.6, 2.97, 44.57], [-0.63, 3.82, 44.32], [-3.06, 0.39, 44.21], [-6.6, 2.05, 44.02], [-4.41, 3.62, 42.89], [-0.68, 0.15, 42.7], [-3.1, 1.85, 42.6], [-1.13, 2.7, 42.34], [-6.81, 1.54, 42.24], [-5.08, 1.0, 42.23], [-2.78, 0.44, 40.97], [-6.4, 2.92, 40.93], [-4.8, 4.45, 40.74], [-1.17, 4.18, 40.72], [-3.2, 2.9, 40.54], [-6.84, 0.45, 40.5], [-2.84, 1.56, 39.2], [-4.55, 0.91, 39.2], [-1.2, 2.73, 39.11], [-6.53, 1.84, 38.86], [-1.73, 0.17, 38.74], [-5.19, 3.56, 38.56], [-3.05, 2.16, 37.46], [-6.59, 0.31, 37.29], [-1.65, 3.87, 37.11], [-6.97, 2.9, 36.84], [-5.41, 4.13, 36.81], [-3.68, 4.74, 36.85], [-1.44, 0.16, 35.53], [-4.94, 2.95, 35.3], [-3.4, 1.23, 35.42], [-7.16, 1.55, 35.13], [-1.9, 2.81, 35.07], [-5.44, 0.28, 35.14], [-3.24, 5.07, 33.69], [-1.52, 4.11, 33.69], [-7.07, 3.0, 33.64], [-5.39, 4.23, 33.49], [-0.19, 0.21, 33.22], [-2.16, 3.28, 32.31]], "largest_force_eV_per_A": 0.076}, "notes_on_the_results": {"warnings": ["Lu₂WO₆'s bare levels, and so the dipole, are those of its partly filled plane, and may be far from a real surface's. So may the line-up, where the crystals hardly bond."]}, "run_times": ["structure search with the learned potential PET-MAD and D3 (120 atoms): 275 s on 16 vCPUs (Intel Xeon).", "r²SCAN+rVV10 potentials and edges of a bulk crystal in our DFT code (8 atoms): 8 s on 16 vCPUs (AMD EPYC).", "HSE06 band edges of a bulk crystal in our DFT code (8 atoms): 9 s on 16 vCPUs (AMD EPYC).", "r²SCAN+rVV10 potentials and edges of a bulk crystal in our DFT code (36 atoms): 31 s on 16 vCPUs (AMD EPYC).", "HSE06 band edges of a bulk crystal in our DFT code (36 atoms): 98 s on 60 vCPUs (AMD EPYC).", "r²SCAN+rVV10 relaxation of a slab in our DFT code, 4 runs (72 to 120 atoms): 194 to 1,641 s each on 16 vCPUs (Intel Xeon).", "r²SCAN+rVV10 single point of a slab in our DFT code, 4 runs (72 to 120 atoms): 65 to 567 s each on 16 vCPUs (AMD EPYC, Intel Xeon).", "r²SCAN+rVV10 relaxation of a slab in our DFT code (48 atoms): 30 s on 16 vCPUs (AMD EPYC).", "r²SCAN+rVV10 single point of a slab in our DFT code (48 atoms): 22 s on 16 vCPUs (AMD EPYC)."]}